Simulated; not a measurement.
{"film": "amorphous In–Ga oxide (In:Ga = 1:2)", "defect": "an oxygen vacancy", "series": "Oxygen vacancies in amorphous In–Ga oxide (In:Ga = 1:2), from site to site", "method": "Plane-wave PAW DFT in our DFT code, at the one k-point (¼, ¼, ¼) and at the film's own fixed lattice. r²SCAN found the structures, with the middle of a smooth cutoff at 330 eV in the searches and then at 540 eV. HSE06, DD-PBE0 and HISS are single points at those structures, at 510 eV. DD-PBE0 has 1/ε∞ = 0.284 of exact exchange, by the film's calculated ε∞, and HISS is a double range-separated hybrid. An even number of electrons was relaxed without spin, and then tested for a lower magnetic state in r²SCAN, but in the hybrids only at saddles with a narrow gap. \"HSE06, relaxed\" is no single point, but has each structure converged again in HSE06. At each charge DFT relaxed starting structures about the site, and for a full shell that stayed there a learned potential proposed more. The lowest form at the site was taken, which needn't be the lowest in the cell. Where hops were searched, it then settled, step by step, into any lower minimum that it reaches with its electrons kept, either over less than 0.2 eV or, if that minimum is no hop away, by a way no higher than its lowest hop. Values are for the settled form unless they say otherwise. A vacancy lies at that O site of the perfect film which is left over when all O are matched to those by the least movement, so it can move while trapped electrons stay on some of the same metals. An ionised one often settles at another site, and its main level then includes that move. Annealing, which wasn't done, would let an ionised one find lower sites and the glass close up further about it, and so raise its levels. A hop moves an O or H by over 1.5 Å to another site, or changes what an H is bonded to. It keeps any trapped electrons at every minimum and saddle on its way, and in r²SCAN has a barrier back of at least 0.15 eV. Its barrier is r²SCAN's highest saddle over the start, with no zero-point energy or correction for images. Where it has several, those within 0.1 eV of that one were tested too, and some lower ones, as where its prefactor is large. Its rate adds the waiting time over any of them that lengthens the wait by a quarter or more in some method. An untested one may still be the slowest. A rate is along that one way, and counts no time in any minimum but the start. A hop's end may fall further. A single hop may be undone, so these aren't the activation energies of diffusion. Climbing-image nudged elastic bands (NEBs) ran towards the likeliest neighbouring minima. A saddle was sought at each hump, and any that converged was relaxed down both sides, until saddles, or NEBs with no hump, joined the two ends, or a few rounds had run. The lowest hops found are given, with each sort of end in turn. Rates are from harmonic transition-state theory with quantum modes and no thermal expansion, times Skodje and Truhlar's tunnelling factor for a parabolic barrier. A prefactor is one saddle's rate divided by exp(−barrier/kT), so it includes the zero-point energy, which the barrier leaves out. Every method's rate has r²SCAN's prefactor, in which any other mode within 15 cm⁻¹ of zero counts as 15. The modes are the whole cell's, at the lower cutoff. Structures and charges are r²SCAN's. In, Ga and Zn count as bonded to O within 2.65, 2.35 and 2.5 Å, and to H within 2.45, 2.2 and 2.25. A bond to O is broken or made if it passes that by 0.15 Å on both sides. Coordinates are in Å from the O, the vacant site, the H or the middle of two H.", "film's_making": "The film is modelled by 8 cubic, periodic and stoichiometric cells of 180 atoms, with no surface and no hydrogen of their own. A learned potential cooled each from a melt, at 10 K/ps from 1,900 to 700 K, at no pressure. r²SCAN relaxed the cells to zero pressure, though a cube keeps a shear stress of about 1 GPa, and aged them: it put a vacancy (neutral, and +2) or a proton at each O, or a hydride beside each metal atom, relaxed, undid that and relaxed again, and kept any form that was over 0.04 eV lower with no O–O or metal–metal bond. A wider search can still find lower ones. A sputtered or ALD film isn't made so, and its structure may differ.", "known_errors": "At 34 sites r²SCAN's search was repeated with twice the effort and another seed. Of their 50 lowest barriers, 37 stayed within 0.05 eV. The rest moved by a median of 24%, and three several-fold, mostly as the defect began in another form. At the full cutoff and with opposite finite differences, 12 hops' r²SCAN prefactors moved by 0.08 of a decade (root mean square; 20%), but the harmonic approximation itself wasn't tested. Converged again in cells eight times as large, in r²SCAN at the lower cutoff, 61 barriers moved by 0.10 eV (root mean square; 12% of their mean), and most where the defect rearranges the film widely. Nine more had saddles whose filled level lay over r²SCAN's conduction edge or within 0.3 eV of it, and at least four of those ionised. Even with their electrons kept at the defect, the nine fell by 25% on average (17% in HSE06 at those structures), and two by over 75%. At the same structures, 31 r²SCAN barriers differed in VASP by 0.05 eV (root mean square; 6%). Against the RPA at the same structures, 36 barriers of defects with H were on average 12% lower in r²SCAN, and 7 to 8% in HSE06 and DD-PBE0, while HISS's scattered by 12%. For 24 of bare vacancies, the root mean square difference was 5% in HSE06 and DD-PBE0, 10% in r²SCAN and 14% in HISS. ", "lab_check": "We found no measured barrier or rate that is known to be this defect's, so these values are unchecked. Models of films' anneals and transistors' drift that were built on like calculations have missed their tests against measurements.", "cell": {"atoms": "In24 Ga48 O108", "side_Å": 13.04, "film's_density_g/cm³": 5.82}, "site": "cell 5, site 92 (In2Ga), an O that was chosen at random, apart from its cell's others", "charges": [{"charge": "+2", "start": {"vacant_O_site_in_the_perfect_film": {"its_metals_(and_how_many_O_each_has)": "Ga at 1.88 Å (5 O), In at 2.07 Å (5 O), In at 2.16 Å (6 O)", "Bader_charge_e": -1.32, "electron's_potential_energy_over_the_mean_at_O_eV": 0.89}}, "search": "12 relaxations at neighbouring places, 18 NEBs and 13 saddles", "hops": [{"hop": "the vacancy moves", "saddles_on_the_way": 3, "film's_change": {"furthest_move": "O by 2.03 Å", "move_over_0.5_Å": "6 O and 1 In", "bonds_broken": "4 In–O and 2 Ga–O", "bonds_made": "1 In–O and 3 Ga–O"}, "saddle": {"its_unstable_mode_moves_most": "O", "moving_O's_metals": "Ga at 1.81 Å (5 O), In at 2.04 Å (5 O)", "atoms_within_3.5_Å_of_the_moving_O_xyz": "O 0.00 0.00 0.00; Ga 0.58 -0.91 -1.45; In -1.89 0.66 0.36; O 2.02 -1.62 -0.23; O -1.23 0.71 2.41; Ga 0.46 0.18 2.76; O 2.02 0.85 1.89; O -0.25 0.08 -2.96; In 1.85 2.43 0.57; In 0.49 -2.88 1.14; O 0.93 -1.54 2.62; O -2.63 0.72 -1.63; O -0.48 -2.27 -2.18; O -0.48 2.88 -1.49; Ga -1.31 1.68 -2.73", "imaginary_wavenumber_cm⁻¹": 105}, "end": {"metals_about_the_emptied_site": "In2Ga"}, "end_over_the_start_eV": {"r²SCAN": -0.37, "HSE06": -0.38, "DD-PBE0": -0.39, "HISS": -0.44, "HSE06, relaxed": -0.43}, "barrier_eV": {"r²SCAN": 0.49, "HSE06": 0.5, "DD-PBE0": 0.51, "HISS": 0.54, "HSE06, relaxed": 0.49}, "barrier's_range_across_methods": {"eV": 0.05, "percent_of_their_mean": 11}, "zero-point_change_eV": -0.03, "rates": {"100 °C": {"prefactor_THz": 66.0, "log10_of_the_rate_per_second": {"r²SCAN": 7.2, "HSE06": 7.0, "DD-PBE0": 6.9, "HISS": 6.5, "HSE06, relaxed": 7.2}, "range_in_decades": 0.7}, "250 °C": {"prefactor_THz": 64.0, "log10_of_the_rate_per_second": {"r²SCAN": 9.0, "HSE06": 9.0, "DD-PBE0": 8.9, "HISS": 8.6, "HSE06, relaxed": 9.1}, "range_in_decades": 0.5}, "400 °C": {"prefactor_THz": 63.0, "log10_of_the_rate_per_second": {"r²SCAN": 10.1, "HSE06": 10.0, "DD-PBE0": 10.0, "HISS": 9.7, "HSE06, relaxed": 10.1}, "range_in_decades": 0.4}}}, {"hop": "the vacancy moves", "saddles_on_the_way": 1, "film's_change": {"furthest_move": "O by 1.94 Å", "move_over_0.5_Å": "3 O, 2 In and 1 Ga", "bonds_broken": "2 In–O and 1 Ga–O", "bonds_made": "2 In–O and 1 Ga–O"}, "saddle": {"its_unstable_mode_moves_most": "O", "moving_O's_metals": "Ga at 1.83 Å (5 O), In at 2.03 Å (5 O)", "atoms_within_3.5_Å_of_the_moving_O_xyz": "O 0.00 0.00 0.00; Ga -0.01 0.57 -1.74; In -0.32 -1.72 1.03; O -0.34 2.38 -1.04; Ga 0.06 1.26 2.41; O 0.17 -0.49 2.72; O -1.05 -0.95 -2.50; O 1.57 1.93 1.44; In -2.19 1.87 -0.03; O -1.56 1.90 1.95; O 1.67 0.78 -2.58; O -0.76 -3.09 -0.50; In 3.05 0.59 0.93; O 1.48 -2.54 1.78", "imaginary_wavenumber_cm⁻¹": 136}, "end": {"metals_about_the_emptied_site": "InGa2"}, "end_over_the_start_eV": {"r²SCAN": 0.79, "HSE06": 0.77, "DD-PBE0": 0.78, "HISS": 0.85, "HSE06, relaxed": 0.77}, "barrier_eV": {"r²SCAN": 1.05, "HSE06": 1.06, "DD-PBE0": 1.08, "HISS": 1.19, "HSE06, relaxed": 1.05}, "barrier's_range_across_methods": {"eV": 0.14, "percent_of_their_mean": 12}, "zero-point_change_eV": -0.03, "rates": {"100 °C": {"prefactor_THz": 70.0, "log10_of_the_rate_per_second": {"r²SCAN": -0.4, "HSE06": -0.4, "DD-PBE0": -0.7, "HISS": -2.2, "HSE06, relaxed": -0.4}, "range_in_decades": 1.8}, "250 °C": {"prefactor_THz": 68.0, "log10_of_the_rate_per_second": {"r²SCAN": 3.7, "HSE06": 3.6, "DD-PBE0": 3.5, "HISS": 2.4, "HSE06, relaxed": 3.7}, "range_in_decades": 1.3}, "400 °C": {"prefactor_THz": 68.0, "log10_of_the_rate_per_second": {"r²SCAN": 6.0, "HSE06": 5.9, "DD-PBE0": 5.8, "HISS": 4.9, "HSE06, relaxed": 6.0}, "range_in_decades": 1.0}}}, {"hop": "the vacancy moves", "saddles_on_the_way": 3, "film's_change": {"furthest_move": "O by 1.75 Å", "move_over_0.5_Å": "12 O, 2 In and 1 Ga", "bonds_broken": "4 In–O and 4 Ga–O", "bonds_made": "3 In–O and 6 Ga–O"}, "saddle": {"its_unstable_mode_moves_most": "O", "moving_O's_metals": "Ga at 1.77 Å (4 O), In at 2.03 Å (5 O)", "atoms_within_3.5_Å_of_the_moving_O_xyz": "O 0.00 0.00 0.00; Ga 1.64 0.32 0.61; In -0.64 0.82 -1.74; O 2.42 -1.30 0.57; O -2.41 -0.40 -1.56; O 1.61 1.66 1.86; In 0.08 2.85 0.91; O -1.21 2.67 -0.88; O 1.36 1.04 -2.56; In 1.20 -2.85 -0.04; O -1.41 0.14 2.89; O 3.20 1.06 -0.18; Ga -3.36 -0.58 0.04", "imaginary_wavenumber_cm⁻¹": 130}, "end": {"metals_about_the_emptied_site": "In2Ga"}, "end_over_the_start_eV": {"r²SCAN": 0.8, "HSE06": 0.79, "DD-PBE0": 0.79, "HISS": 0.78, "HSE06, relaxed": 0.79}, "barrier_eV": {"r²SCAN": 1.07, "HSE06": 1.06, "DD-PBE0": 1.06, "HISS": 1.05, "HSE06, relaxed": 1.05}, "barrier's_range_across_methods": {"eV": 0.02, "percent_of_their_mean": 2}, "zero-point_change_eV": -0.01, "rates": {"100 °C": {"prefactor_THz": 36.0, "log10_of_the_rate_per_second": {"r²SCAN": -0.9, "HSE06": -0.7, "DD-PBE0": -0.7, "HISS": -0.6, "HSE06, relaxed": -0.6}, "range_in_decades": 0.3}, "250 °C": {"prefactor_THz": 40.0, "log10_of_the_rate_per_second": {"r²SCAN": 3.3, "HSE06": 3.4, "DD-PBE0": 3.4, "HISS": 3.5, "HSE06, relaxed": 3.5}, "range_in_decades": 0.2}, "400 °C": {"prefactor_THz": 42.0, "log10_of_the_rate_per_second": {"r²SCAN": 5.6, "HSE06": 5.7, "DD-PBE0": 5.7, "HISS": 5.8, "HSE06, relaxed": 5.8}, "range_in_decades": 0.2}}}]}, {"charge": "0", "start": {"vacant_O_site_in_the_perfect_film": {"its_metals_(and_how_many_O_each_has)": "Ga at 1.88 Å (5 O), In at 2.07 Å (5 O), In at 2.16 Å (6 O)", "Bader_charge_e": -1.32, "electron's_potential_energy_over_the_mean_at_O_eV": 0.89}, "trapped_electrons": {"of_the_highest_filled_level": "Ga with 3 O has 21% (and gains 0.62 e), In with 4 O has 20% (and gains 0.58 e)", "closest_of_those_metals": "Ga–In at 2.55 Å, against 3.34 in the perfect film"}}, "search": "13 relaxations at neighbouring places, 13 NEBs and 16 saddles", "ionising": "It can give electrons to the conduction band. In r²SCAN the lowest such way found has its top 0.18 eV over the start. That is only an upper bound, and has no rate, since the band lies well over its true edge at this k-point.", "hops": "None with a converged saddle and its electrons trapped all the way was found within about 3.5 eV, which doesn't show that there is none."}], "note_on_the_runs": "A run of rough relaxations has up to four, with the time of all and the steps of the longest.", "run_times": ["rough r²SCAN relaxations of a search, in our DFT code, 7 runs (179 atoms): 175 to 1,688 s each on 4 vCPUs (AMD EPYC, Intel Xeon).", "rough r²SCAN bands, with their saddles and descents, in our DFT code, 31 runs (179 atoms): 159 to 4,015 s each on 4 vCPUs (AMD EPYC, Intel Xeon).", "r²SCAN saddle search and single point, in our DFT code, 4 runs (179 atoms): 221 to 1,215 s each on 8 vCPUs (AMD EPYC, Intel Xeon).", "single points in HSE06, DD-PBE0, HISS, with the search for lower states, in our DFT code, 6 runs (179 atoms): 41 to 76 s each on one H100.", "HSE06 saddle search and single point, in our DFT code, 3 runs (179 atoms): 31 to 34 s each on one H100.", "r²SCAN relaxation and single point, in our DFT code, 3 runs (179 atoms): 161 to 493 s each on 8 vCPUs (AMD EPYC, Intel Xeon).", "HSE06 relaxation and single point, in our DFT code, 3 runs (179 atoms): 28 to 34 s each on one H100.", "the whole cell's rough r²SCAN force constants, by finite differences, in our DFT code, 4 runs (179 atoms): 197 to 251 s each on one H100."]}